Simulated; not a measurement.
{"formula": "LaFeGeN", "space_group": "P4/nmm", "property": "plasma frequency and Fermi velocity", "method": {"name": "r²SCAN", "program": "The DFT code and BoltzTraP2 26.3.1", "known_error": "In our tests on 28 metals, its plasma frequencies missed the measured ones by 13% in the median and were mostly too high, most of all in the magnets Fe and FeSn, at 1.7 and 2.6 times the measured."}, "notes": ["BoltzTraP2 interpolated the bands from 147 irreducible k-points. The sums over the Fermi surface are at 300 K, without spin–orbit coupling. The plasma frequency is Drude's, unscreened. All electrons are taken to have one mean free path λ, which isn't calculated. Correlations that make electrons heavier are left out.", "These are the figures of the magnetic order that is given, and can change much with that order.", "The remaining notes are on the crystal's structure and ground state.", "r²SCAN can give a metal moments that are too large, or that the real one lacks, and can choose the wrong order."], "structure": {"origin_choice": 2, "cell": {"a": 3.823, "c": 8.977}, "sites": [["La", "2c", 0.25, 0.25, 0.3504], ["Fe", "2a", 0.75, 0.25, 0], ["Ge", "2c", 0.25, 0.25, 0.8365], ["N", "2c", 0.25, 0.25, 0.6223]], "relaxed_in": "r²SCAN", "starting_structure": "a guess, made by putting other elements into another crystal's structure, and relaxing or resizing it with learned potentials"}, "values": {"plasma_frequency_eV": 3.31, "rms_fermi_velocity_1e5_m_per_s": 4.6, "resistivity_times_mean_free_path_1e-16_ohm_m2": 21.5, "lowest_plasma_frequency_eV": 2.05, "highest_plasma_frequency_eV": 3.79, "resistivity_times_mean_free_path_along_best_axis_1e-16_ohm_m2": 16.3, "resistivity_times_mean_free_path_along_worst_axis_1e-16_ohm_m2": 59.7, "spin_polarisation_of_current_percent": 48}, "ground_state": {"method": "r²SCAN", "program": "dft", "energy_above_hull_meV_per_atom": 0, "magnetic_order": "ferromagnetic"}, "notes_on_the_results": {"notes": ["The plasma frequency is 3.79 eV in the ab plane and 2.05 along c, with a root mean square of 3.31.", "The resistivity times λ is 16.3 × 10⁻¹⁶ Ω m² in the ab plane and 59.7 along c, with a harmonic mean of 21.5.", "The mean plasma frequency is 2.85 eV for the majority spin and 1.68 eV for the minority spin, which add in squares. In these sums the two spins have 0.19 and 0.14 states per eV and atom, with root-mean-square velocities of 5.24 and 3.58 × 10⁵ m/s. With one relaxation time, the current's spin polarisation is 48%, in favour of the majority spin."]}, "run_times": {"this_property": ["r²SCAN single point with band energies, 3 runs (8 atoms, 648 k-points, spin-polarised): from 11 s (bands at 72 k-points) to 23 s (bands at 320 k-points) on 16 vCPUs (AMD EPYC), summing to 51 s.", "BoltzTraP2, band interpolation and Boltzmann transport, 2 runs (8 atoms, 8 bands): 4 s (72 irreducible k-points) and 4 s (147 irreducible k-points) on 4 vCPUs (Intel Xeon).", "Together these used 14 vCPU-minutes."]}}